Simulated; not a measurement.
{"formula": "Li2RaP2", "space_group": "I4/mmm", "property": "orbital make-up of the electronic states", "method": {"name": "r²SCAN, with Löwdin's projections of the states", "program": "our DFT code", "known_error": "In our tests on 61 crystals, our DFT code and VASP agreed within 0.05 eV on a centre and 1 point on a share nine times in ten, but another choice of orbitals often changes a share by 10 to 60% of itself, and typically moves a centre by 0.1 eV, or by 0.3 for an early metal's d and 0.7 for a metal's p."}, "notes": ["Our DFT code projects the states on free atoms' orbitals, made orthogonal by Löwdin's method, and our own script averages over energy, so counts and shares are approximate.", "A shell's centre is the mean energy of the middle 80% of its filled states, over all its element's atoms, and its marks are the means around their 10% and 90% points. Its count includes its share of the bonds, so a formally empty shell has one too.", "Energies are from the valence-band top, and states are counted down to −17 eV. A shell may have gaps between its marks, so its centre is a mean and needn't be a level. Weight in a distant band can pull a mark far out, and the centre too.", "The shares of the highest filled and the lowest empty state are means over any states that are degenerate with them. Those within 0.3 eV can differ, since a flatter band nearby can outweigh that state.", "The rest of the states lies in shells that aren't named, such as most elements' outer s, or in no orbital, as between the atoms. Most metals' empty p shells aren't projected on, so their neighbours' counts and shares take in part of that weight.", "The empty d shell of Ra is projected on for the shares, and not for the counts.", "The d shell of Ra is wide enough to take in part of the neighbours' states, so its weight in the filled states can be too high.", "The values leave out spin–orbit coupling.", "The remaining notes are on the crystal's structure and ground state.", "Nearly all the compounds of Ra from which the hull is built are copies of like elements' compounds, so a missing competing phase is likelier than usual."], "structure": {"cell": {"a": 4.564, "c": 10.05}, "sites": [["Li", "4d", 0, 0.5, 0.25], ["Ra", "2a", 0, 0, 0], ["P", "4e", 0, 0, 0.3853]], "relaxed_in": "r²SCAN", "starting_structure": "a guess, made by putting other elements into another crystal's structure, with its cell estimated from like compounds, by learned potentials and a fit to DFT's volumes"}, "values": {"filled_shells": {"P 3p": {"electrons_per_atom": 4.5, "centre_eV": -2.5, "lower_mark_eV": -5.4, "upper_mark_eV": -0.8}}, "shares_within_0.3_eV_of_the_valence_band_top_percent": {"P 3p": 87, "Ra 6d": 8, "the rest": 6}, "shares_within_0.3_eV_of_the_conduction_band_bottom_percent": {"Ra 6d": 67, "P 3p": 13, "the rest": 20}, "shares_of_the_highest_filled_state_percent": {"P 3p": 86, "Ra 6d": 13, "the rest": 1}, "shares_of_the_lowest_empty_state_percent": {"Ra 6d": 95, "the rest": 5}}, "ground_state": {"method": "r²SCAN", "program": "our DFT code", "energy_above_hull_meV_per_atom": 0, "magnetic_order": "none"}, "notes_on_the_results": {"notes": ["The remaining notes are on the crystal's structure and ground state.", "At its size, the gap in r²SCAN is typically 20 to 40% too narrow, by our tests, and can be under half the real one."]}, "run_times": {"this_property": ["Our DFT code, r²SCAN single point with density of states, 2 runs (5 atoms, 7×7×7 k-mesh, 13×13×13 k-mesh for the density of states): 22 to 28 s each on 4 vCPUs (Intel Xeon).", "Of these, the runs added for the analysis of the shells (methods run: r²SCAN) used 88 vCPU-seconds.", "Of these, the runs added for the analysis of the band edges (methods run: r²SCAN) used 1.9 vCPU-minutes.", "A calculation may also rest on runs that weren't added for it."]}}